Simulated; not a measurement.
{"material": "Fd-3m C(100) on I4/mmm Sr₄As₂O(001)", "family": "junctions of semiconductors and insulators", "design": {"substrate": "Sr4As2O", "film": "C", "fit": 1}, "method": "One abrupt interface between two stoichiometric slabs in vacuum, at 0 K, with the film strained to the substrate. Indices are on the axes of each space group's standard setting. Each crystal was relaxed beforehand in r²SCAN+rVV10 in VASP. The learned potential PET-MAD ranked its faces and endings, and with D3 chose the arrangement, and but for magnetic metals and some other magnets set the film's thinning and inner displacements and each slab's far face, which DFT holds as they are. r²SCAN+rVV10 in our DFT code (PAW, 480 eV, dipole correction) relaxed up to 6 Å on each side of the interface, and the same atoms of each slab alone, for up to three pairs of endings. The values are those of the pair with the highest work of separation less the cost of its two cuts, which is the potential's less what the bare slabs gain in DFT. Band edges are those of the unstrained bulk crystals in HSE06, plus any spin–orbit shift from r²SCAN in VASP, lined up by the atoms' potentials in each slab's middle, and followed to the interface along any field there.", "check_against_measurements": {"summary": "The valence offsets were compared with published measurements on 103 pairs, whatever face was measured, and the conduction offsets on 40, many of them derived from measured gaps. They were 0.91 and 0.93 eV off (root mean square). Half of the valence offsets were within 0.38 eV, but 19 missed by over 1 eV, and the worst by 3.9 eV. Sorted afterwards, those with a face that is said to be made neutral by a partly filled plane, or with a warning of a field, did no better than predicting no change, and those with a gap of over 6 eV were about 1.2 eV off. The work and the dipole are unchecked. About a fifth of the library was added after this comparison: most of its magnets, ordered alloys and semimetals, every crystal of over 24 atoms, and those with Pr, Nd or a noble gas.", "properties": {"valence offset": {"bar": "missed, with a mean error in a change of 0.92 eV, against a bar of 0.35 and 1.76 for predicting no change", "least_change_taken_as_resolved": "0.95 eV"}, "conduction offset": {"bar": "missed, with a mean error in a change of 0.70 eV, against a bar of 0.35 and 1.42 for predicting no change", "least_change_taken_as_resolved": "0.95 eV"}}}, "known_limit": "Our DFT code often warns that a k-mesh, which is shifted off Γ, lacks the crystal's symmetry. For 107 bulk crystals with that warning, the HSE06 gaps were within 0.1 eV of VASP's. Its effect on the slabs is untested.", "warnings": ["Nothing tests how far the two crystals would react in time, or whether this interface could be grown. Other faces, endings or oxygen contents can give very different values."], "caution": "Some of these results are doubtful; see the notes after them.", "substrate": {"formula": "Sr4As2O", "space_group": "I4/mmm", "lattice_lengths_A": [4.839, 4.839, 16.302], "face": "(001)", "cells_in_the_ending": 1, "outer_planes_before_relaxing": "Sr, As at 0.6 Å, Sr₂O at 2.8 Å", "on_the_relaxed_bare_face": "each element's outermost atom lies at a depth of 0.0 Å for Sr, 0.5 Å for As and 2.6 Å for O", "hse06_gap_eV": 1.75, "r2scan_rvv10_gap_without_spin_orbit_coupling_eV": 1.52, "spin_orbit_coupling_included": true, "bare_ionisation_energy_eV": 3.72, "bare_electron_affinity_eV": 1.97}, "film": {"formula": "C", "space_group": "Fd-3m", "lattice_lengths_A": [3.559, 3.559, 3.559], "face": "(100)", "cells_in_the_ending": 1, "outer_planes_before_relaxing": "C, C at 0.9 Å, C at 1.8 Å, C at 2.7 Å", "note": "The lattice lengths are the unstrained crystal's, and the bare levels the strained film's.", "hse06_gap_eV": 5.3, "r2scan_rvv10_gap_without_spin_orbit_coupling_eV": 4.34, "spin_orbit_coupling_included": false, "bare_ionisation_energy_eV": 6.52, "bare_electron_affinity_eV": 1.21}, "fit": "4 cells of C(100) on 1 of Sr₄As₂O(001), with [01-1] along [010], in 23.4 Å² and 93 atoms; the film is strained by −3.9% and −3.9% in the plane and +0.8% along its normal", "values": {"valence_offset_eV": -0.85, "conduction_offset_eV": 2.7, "work_of_separation_J_per_m2": 0.86, "shortest_distance_across_A": 2.77, "interface_dipole_eV": 1.95, "alignment": "straddling (type I), with the lower conduction edge in Sr₄As₂O and the higher valence edge in Sr₄As₂O"}, "standard_errors": {}, "definitions": {"valence_offset_eV": "The film's valence edge less the substrate's.", "conduction_offset_eV": "The film's conduction edge less the substrate's.", "work_of_separation_J_per_m2": "The energy to part the interface into two relaxed slabs, with the film still strained.", "shortest_distance_across_A": "The shortest distance between an atom of the substrate and one of the film.", "interface_dipole_eV": "How far joining raises the film's levels against the substrate's, from where a common vacuum level puts them."}, "search": ["the learned potential PET-MAD, with D3's dispersion, relaxed 32 placings, and has a work of separation of 0.92 J/m² for this one", "Sr₄As₂O ends, before relaxing and in one cell of its face, in Sr, As at 0.6 Å, Sr₂O at 2.8 Å", "C ends, before relaxing and in one cell of its face, in C, C at 0.9 Å, C at 1.8 Å, C at 2.7 Å", "the far face of C, away from the interface, is capped with hydrogen, which the count of atoms includes"], "other_endings": [], "bonding": "shortest distance across 2.77 Å (C–Sr, the film's atom first); contacts within 1.17 times their covalent radii and 0.7 Å of both atoms' shortest: C–Sr 17.1 per nm² at 2.77–3.15 Å", "structure": {"cell_A": [[4.839, 0.0, 0.0], [0.0, 4.839, 0.0], [0.0, 0.0, 53.76]], "symbols": "Sr As Sr Sr O As Sr Sr As Sr Sr O As Sr Sr As Sr Sr O As Sr C C C C C C C C C C C C C C C C H H C C C C C C C C C C C C C C C C H H C C C C C C C C C C C C C C C C H H C C C C C C C C C C C C C C C C H H", "substrate_atoms": 21, "positions_from_the_learned_potential_A": [[0.0, 0.01, 7.44], [2.42, 2.41, 7.98], [2.42, 4.84, 10.17], [4.84, 2.42, 10.18], [4.84, 4.84, 10.05], [2.42, 2.42, 12.43], [4.84, 4.84, 13.04], [2.42, 2.42, 15.54], [0.0, 0.0, 16.15], [0.0, 2.42, 18.37], [2.42, 0.0, 18.37], [2.42, 2.42, 18.37], [0.0, 0.0, 20.58], [2.42, 2.42, 21.19], [0.0, 0.0, 23.7], [2.42, 2.42, 24.3], [2.42, 4.84, 26.53], [4.84, 2.42, 26.52], [0.0, 4.84, 26.39], [2.42, 2.41, 28.68], [0.01, 4.82, 29.48], [3.65, 1.93, 45.27], [2.44, 1.79, 44.43], [2.44, 0.58, 43.52], [3.65, 0.58, 42.63], [3.65, 1.79, 41.74], [2.44, 1.79, 40.84], [2.44, 0.58, 39.95], [3.65, 0.58, 39.05], [3.65, 1.79, 38.15], [2.44, 1.79, 37.26], [2.44, 0.58, 36.36], [3.65, 0.59, 35.47], [3.65, 1.79, 34.52], [2.44, 1.79, 33.57], [2.44, 0.51, 32.75], [3.65, 0.09, 32.02], [3.64, 2.94, 45.5], [3.66, 1.6, 46.32], [1.23, 1.93, 45.27], [0.02, 1.79, 44.43], [0.02, 0.58, 43.52], [1.23, 0.58, 42.63], [1.23, 1.79, 41.74], [0.02, 1.79, 40.84], [0.02, 0.58, 39.95], [1.23, 0.58, 39.05], [1.23, 1.79, 38.15], [0.02, 1.79, 37.26], [0.02, 0.58, 36.36], [1.23, 0.59, 35.47], [1.23, 1.79, 34.52], [0.02, 1.79, 33.58], [0.02, 0.51, 32.76], [1.23, 0.09, 32.02], [1.22, 2.94, 45.5], [1.24, 1.6, 46.32], [3.65, 4.35, 45.27], [2.44, 4.21, 44.43], [2.44, 3.0, 43.52], [3.65, 3.0, 42.63], [3.65, 4.21, 41.74], [2.44, 4.21, 40.84], [2.44, 3.0, 39.95], [3.65, 3.0, 39.05], [3.65, 4.21, 38.15], [2.44, 4.21, 37.26], [2.44, 3.0, 36.36], [3.65, 2.99, 35.47], [3.65, 4.21, 34.62], [2.44, 4.21, 33.78], [2.44, 3.07, 32.75], [3.65, 3.51, 32.05], [3.64, 0.52, 45.5], [3.66, 4.01, 46.32], [1.23, 4.35, 45.27], [0.02, 4.21, 44.43], [0.02, 3.0, 43.52], [1.23, 3.0, 42.63], [1.23, 4.21, 41.74], [0.02, 4.21, 40.84], [0.02, 3.0, 39.95], [1.23, 3.0, 39.05], [1.23, 4.21, 38.15], [0.02, 4.21, 37.26], [0.02, 3.0, 36.36], [1.23, 2.99, 35.47], [1.23, 4.21, 34.62], [0.02, 4.21, 33.78], [0.02, 3.07, 32.75], [1.23, 3.52, 32.05], [1.22, 0.52, 45.5], [1.24, 4.01, 46.32]], "relaxed_positions_A": [[0.0, 0.01, 7.44], [2.42, 2.41, 7.98], [2.42, 4.84, 10.17], [4.84, 2.42, 10.18], [4.84, 4.84, 10.05], [2.42, 2.42, 12.43], [4.84, 4.84, 13.04], [2.42, 2.42, 15.54], [0.0, 0.0, 16.15], [0.0, 2.42, 18.37], [2.42, 0.0, 18.37], [2.42, 2.42, 18.37], [0.0, 0.0, 20.58], [2.42, 2.42, 21.19], [0.0, 0.0, 23.7], [2.42, 2.42, 24.3], [2.42, 4.85, 26.54], [4.84, 2.43, 26.51], [0.0, 4.85, 26.51], [2.42, 2.44, 28.74], [0.0, 4.88, 29.3], [3.64, 1.84, 45.08], [2.43, 1.7, 44.23], [2.43, 0.49, 43.33], [3.64, 0.49, 42.44], [3.64, 1.7, 41.54], [2.43, 1.7, 40.65], [2.43, 0.5, 39.75], [3.64, 0.5, 38.86], [3.64, 1.7, 37.96], [2.43, 1.7, 37.06], [2.43, 0.5, 36.16], [3.64, 0.51, 35.27], [3.64, 1.71, 34.3], [2.42, 1.71, 33.36], [2.42, 0.42, 32.55], [3.63, 0.02, 31.79], [3.63, 2.86, 45.31], [3.65, 1.51, 46.12], [1.22, 1.84, 45.08], [0.01, 1.7, 44.23], [0.01, 0.49, 43.33], [1.22, 0.49, 42.44], [1.22, 1.7, 41.54], [0.01, 1.7, 40.65], [0.01, 0.5, 39.75], [1.22, 0.5, 38.86], [1.22, 1.7, 37.96], [0.01, 1.7, 37.06], [0.01, 0.5, 36.16], [1.22, 0.51, 35.27], [1.22, 1.71, 34.3], [0.01, 1.71, 33.35], [0.01, 0.42, 32.54], [1.22, 0.01, 31.79], [1.21, 2.86, 45.31], [1.23, 1.51, 46.12], [3.64, 4.26, 45.08], [2.43, 4.12, 44.23], [2.43, 2.91, 43.33], [3.64, 2.91, 42.44], [3.64, 4.12, 41.54], [2.43, 4.12, 40.65], [2.43, 2.91, 39.75], [3.64, 2.91, 38.86], [3.64, 4.12, 37.96], [2.43, 4.12, 37.06], [2.43, 2.91, 36.16], [3.64, 2.9, 35.27], [3.64, 4.12, 34.43], [2.43, 4.13, 33.58], [2.42, 2.99, 32.53], [3.63, 3.45, 31.82], [3.63, 0.44, 45.31], [3.65, 3.93, 46.12], [1.22, 4.26, 45.08], [0.01, 4.12, 44.23], [0.01, 2.91, 43.33], [1.22, 2.91, 42.44], [1.22, 4.12, 41.54], [0.01, 4.12, 40.65], [0.01, 2.91, 39.75], [1.22, 2.91, 38.86], [1.22, 4.12, 37.96], [0.01, 4.12, 37.06], [0.01, 2.91, 36.16], [1.21, 2.9, 35.27], [1.22, 4.12, 34.43], [0.01, 4.13, 33.58], [0.0, 2.99, 32.52], [1.22, 3.44, 31.82], [1.21, 0.44, 45.31], [1.23, 3.93, 46.12]], "largest_force_eV_per_A": 0.055}, "notes_on_the_results": {"warnings": ["Alone, the slab of C has states deep in its gap, as a face that isn't fully reconstructed does. Its bare levels, the dipole and the work may therefore be far from a real surface's, and so may the line-up where the crystals hardly bond."]}, "run_times": ["structure search with the learned potential PET-MAD and D3 (93 atoms): 485 s on 16 vCPUs (AMD EPYC).", "r²SCAN+rVV10 potentials and edges of a bulk crystal in our DFT code, 2 runs (2 to 7 atoms): 7 to 9 s each on 16 vCPUs (AMD EPYC, Intel Xeon).", "HSE06 band edges of a bulk crystal in our DFT code, 2 runs (2 to 7 atoms): 4 to 8 s each on 16 vCPUs (AMD EPYC).", "r²SCAN+rVV10 relaxation of a slab in our DFT code, 5 runs (21 to 93 atoms): 25 to 528 s each on 16 vCPUs (AMD EPYC, Intel Xeon).", "r²SCAN+rVV10 single point of a slab in our DFT code, 3 runs (21 to 93 atoms): 15 to 81 s each on 16 vCPUs (AMD EPYC)."]}